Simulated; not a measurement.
{"material": "P4/nmm SnO(001) on Cmce P(010)", "family": "junctions of semiconductors and insulators", "design": {"substrate": "P", "film": "SnO", "fit": 1}, "method": "One abrupt interface between two stoichiometric slabs in vacuum, at 0 K, with the film strained to the substrate. Indices are on the axes of each space group's standard setting. Each crystal was relaxed beforehand in r²SCAN+rVV10 in VASP. The learned potential PET-MAD ranked its faces and endings, and with D3 chose the arrangement, and but for magnetic metals and some other magnets set the film's thinning and inner displacements and each slab's far face, which DFT holds as they are. r²SCAN+rVV10 in our DFT code (PAW, 480 eV, dipole correction) relaxed up to 6 Å on each side of the interface, and the same atoms of each slab alone, for up to three pairs of endings. The values are those of the pair with the highest work of separation less the cost of its two cuts, which is the potential's less what the bare slabs gain in DFT. Band edges are those of the unstrained bulk crystals in HSE06, plus any spin–orbit shift from r²SCAN in VASP, lined up by the atoms' potentials in each slab's middle, and followed to the interface along any field there.", "check_against_measurements": {"summary": "The valence offsets were compared with published measurements on 103 pairs, whatever face was measured, and the conduction offsets on 40, many of them derived from measured gaps. They were 0.91 and 0.93 eV off (root mean square). Half of the valence offsets were within 0.38 eV, but 19 missed by over 1 eV, and the worst by 3.9 eV. Sorted afterwards, those with a face that is said to be made neutral by a partly filled plane, or with a warning of a field, did no better than predicting no change, and those with a gap of over 6 eV were about 1.2 eV off. The work and the dipole are unchecked. About a fifth of the library was added after this comparison: most of its magnets, ordered alloys and semimetals, every crystal of over 24 atoms, and those with Pr, Nd or a noble gas.", "properties": {"valence offset": {"bar": "missed, with a mean error in a change of 0.92 eV, against a bar of 0.35 and 1.76 for predicting no change", "least_change_taken_as_resolved": "0.95 eV"}, "conduction offset": {"bar": "missed, with a mean error in a change of 0.70 eV, against a bar of 0.35 and 1.42 for predicting no change", "least_change_taken_as_resolved": "0.95 eV"}}}, "known_limit": "Our DFT code often warns that a k-mesh, which is shifted off Γ, lacks the crystal's symmetry. For 107 bulk crystals with that warning, the HSE06 gaps were within 0.1 eV of VASP's. Its effect on the slabs is untested.", "warnings": ["Nothing tests how far the two crystals would react in time, or whether this interface could be grown. Other faces, endings or oxygen contents can give very different values."], "caution": "Some of these results are doubtful; see the notes after them.", "substrate": {"formula": "P", "space_group": "Cmce", "lattice_lengths_A": [3.287, 10.659, 4.484], "face": "(010)", "cells_in_the_ending": 1, "outer_planes_before_relaxing": "P₂, P₂ at 2.1 Å", "hse06_gap_eV": 0.39, "r2scan_rvv10_gap_without_spin_orbit_coupling_eV": 0.01, "spin_orbit_coupling_included": false, "bare_ionisation_energy_eV": 4.66, "bare_electron_affinity_eV": 4.26}, "film": {"formula": "SnO", "space_group": "P4/nmm", "lattice_lengths_A": [3.797, 3.797, 4.771], "face": "(001)", "cells_in_the_ending": 1, "outer_planes_before_relaxing": "Sn, O₂ at 1.2 Å, Sn at 2.3 Å", "on_the_relaxed_bare_face": "each element's outermost atom lies at a depth of 0.0 Å for Sn and 1.1 Å for O", "note": "The lattice lengths are the unstrained crystal's, and the bare levels the strained film's.", "hse06_gap_eV": 0.24, "r2scan_rvv10_gap_without_spin_orbit_coupling_eV": -0.01, "spin_orbit_coupling_included": true, "bare_ionisation_energy_eV": 4.33, "bare_electron_affinity_eV": 4.08}, "fit": "6 cells of SnO(001) on 6 of P(010), with [110] along [10-1], in 88.4 Å² and 240 atoms; the film is strained by +4.1% and −1.8% in the plane and −0.1% along its normal", "values": {"valence_offset_eV": 0.11, "conduction_offset_eV": -0.04, "work_of_separation_J_per_m2": 0.31, "shortest_distance_across_A": 3.7, "interface_dipole_eV": -0.22, "alignment": "between types I and II, as the two conduction edges are nearly level"}, "standard_errors": {"valence_offset_eV": 0.2, "conduction_offset_eV": 0.2, "interface_dipole_eV": 0.2}, "definitions": {"valence_offset_eV": "The film's valence edge less the substrate's.", "conduction_offset_eV": "The film's conduction edge less the substrate's.", "work_of_separation_J_per_m2": "The energy to part the interface into two relaxed slabs, with the film still strained.", "shortest_distance_across_A": "The shortest distance between an atom of the substrate and one of the film.", "interface_dipole_eV": "How far joining raises the film's levels against the substrate's, from where a common vacuum level puts them.", "standard_errors": "Rough allowances for tied endings, a field in a slab, charge in r²SCAN's bands or a semimetal's gap on the k-mesh. They aren't statistical, and leave out the method's own error."}, "search": ["the learned potential PET-MAD, with D3's dispersion, relaxed 32 placings, and has a work of separation of 0.26 J/m² for this one", "P ends, before relaxing and in one cell of its face, in P₂, P₂ at 2.1 Å", "SnO ends, before relaxing and in one cell of its face, in Sn, O₂ at 1.2 Å, Sn at 2.3 Å"], "other_endings": [], "bonding": "shortest distance across 3.70 Å (Sn–P, the film's atom first); contacts within 1.17 times their covalent radii and 0.7 Å of both atoms' shortest: none", "structure": {"cell_A": [[3.287, 4.484, 0.0], [-13.149, 8.967, 0.0], [0.0, 0.0, 64.0]], "symbols": "P P P P P P P P P P P P P P P P P P P P P P P P P P P P P P P P P P P P P P P P P P P P P P P P P P P P P P P P P P P P P P P P P P P P P P P P P P P P P P P P P P P P P P P P P P P P P P P P P P P P P P P P P P P P P P P P P P P P P P P P Sn O O Sn Sn O O Sn Sn O O Sn Sn O O Sn Sn O O Sn Sn O O Sn Sn O O Sn Sn O O Sn Sn O O Sn Sn O O Sn Sn O O Sn Sn O O Sn Sn O O Sn Sn O O Sn Sn O O Sn Sn O O Sn Sn O O Sn Sn O O Sn Sn O O Sn Sn O O Sn Sn O O Sn Sn O O Sn Sn O O Sn Sn O O Sn Sn O O Sn Sn O O Sn Sn O O Sn Sn O O Sn Sn O O Sn Sn O O Sn", "substrate_atoms": 120, "positions_from_the_learned_potential_A": [[-8.23, 10.86, 7.71], [-9.87, 9.4, 7.71], [-8.23, 11.64, 9.8], [-9.87, 13.1, 9.8], [-9.86, 10.82, 13.02], [-8.22, 9.35, 13.02], [-9.86, 11.6, 15.13], [-11.5, 8.58, 15.13], [-8.22, 10.82, 18.35], [-9.86, 9.35, 18.35], [-8.22, 11.6, 20.46], [-9.86, 13.06, 20.46], [-9.86, 10.82, 23.68], [-8.22, 9.35, 23.68], [-9.86, 11.6, 25.79], [-11.5, 8.58, 25.79], [-8.2, 10.73, 28.98], [-9.85, 9.26, 28.97], [-8.2, 11.5, 31.08], [-9.85, 12.96, 31.1], [-4.94, 6.38, 7.71], [-6.58, 4.92, 7.71], [-4.94, 7.16, 9.8], [-6.58, 8.62, 9.8], [-6.57, 6.34, 13.02], [-4.93, 4.87, 13.02], [-6.57, 7.11, 15.13], [-4.93, 8.58, 15.13], [-4.93, 6.34, 18.35], [-6.57, 4.87, 18.35], [-4.93, 7.11, 20.46], [-6.57, 8.58, 20.46], [-6.57, 6.34, 23.68], [-4.93, 4.87, 23.68], [-6.57, 7.11, 25.79], [-4.93, 8.58, 25.79], [-4.92, 6.26, 29.01], [-6.56, 4.79, 28.99], [-4.91, 7.03, 31.11], [-6.57, 8.49, 31.08], [-8.23, 6.38, 7.71], [-6.58, 9.4, 7.71], [-8.23, 7.16, 9.8], [-9.87, 8.62, 9.8], [-6.57, 10.82, 13.02], [-4.93, 9.35, 13.02], [-9.86, 7.11, 15.13], [-8.22, 8.58, 15.13], [-8.22, 6.34, 18.35], [-6.57, 9.35, 18.35], [-8.22, 7.11, 20.46], [-9.86, 8.58, 20.46], [-6.57, 10.82, 23.68], [-4.93, 9.35, 23.68], [-9.86, 7.11, 25.79], [-8.22, 8.58, 25.79], [-8.21, 6.25, 28.97], [-6.56, 9.26, 28.98], [-8.21, 7.01, 31.07], [-9.85, 8.49, 31.07], [-1.65, 6.38, 7.71], [-3.3, 4.92, 7.71], [-1.65, 7.16, 9.8], [-3.3, 8.62, 9.8], [-3.29, 6.34, 13.02], [-1.64, 4.87, 13.02], [-3.29, 7.11, 15.13], [-4.93, 4.1, 15.13], [-1.64, 6.34, 18.35], [-3.29, 4.87, 18.35], [-1.64, 7.11, 20.46], [-3.29, 8.58, 20.46], [-3.29, 6.34, 23.68], [-1.64, 4.87, 23.68], [-3.29, 7.11, 25.79], [-4.93, 4.1, 25.79], [-1.62, 6.25, 29.0], [-3.27, 4.8, 28.99], [-1.63, 7.05, 31.1], [-3.28, 8.51, 31.09], [-11.51, 10.86, 7.71], [-0.01, 0.44, 7.71], [1.64, 2.67, 9.8], [-0.01, 4.14, 9.8], [-0.0, 1.85, 13.02], [-11.5, 9.35, 13.02], [0.0, 2.63, 15.13], [1.64, 4.1, 15.13], [-11.5, 10.82, 18.35], [-0.0, 0.39, 18.35], [1.64, 2.63, 20.46], [0.0, 4.1, 20.46], [-0.0, 1.85, 23.68], [-11.5, 9.35, 23.68], [0.0, 2.63, 25.79], [1.64, 4.1, 25.79], [-11.5, 10.72, 28.99], [0.01, 0.29, 29.0], [1.66, 2.52, 31.09], [0.01, 3.98, 31.1], [-1.65, 1.89, 7.71], [-0.01, 4.92, 7.71], [-1.65, 2.67, 9.8], [-3.3, 4.14, 9.8], [-0.0, 6.34, 13.02], [1.64, 4.87, 13.02], [-3.29, 2.63, 15.13], [-1.64, 4.1, 15.13], [-1.64, 1.85, 18.35], [-0.0, 4.87, 18.35], [-1.64, 2.63, 20.46], [-3.29, 4.1, 20.46], [-0.0, 6.34, 23.68], [1.64, 4.87, 23.68], [-3.29, 2.63, 25.79], [-1.64, 4.1, 25.79], [-1.64, 1.75, 28.99], [0.0, 4.77, 29.0], [-1.64, 2.53, 31.09], [-3.26, 4.01, 31.08], [-11.18, 9.26, 56.29], [-9.81, 13.37, 55.18], [-11.45, 11.13, 55.12], [-0.22, 1.79, 54.01], [-11.18, 9.26, 51.38], [-9.81, 13.37, 50.27], [-11.45, 11.13, 50.21], [-0.22, 1.78, 49.1], [-11.18, 9.26, 46.61], [-9.81, 13.37, 45.5], [-11.45, 11.13, 45.44], [-0.22, 1.78, 44.33], [-11.18, 9.26, 41.84], [-9.81, 13.37, 40.73], [-11.45, 11.13, 40.67], [-0.22, 1.78, 39.56], [-11.18, 9.26, 36.91], [-13.07, 8.92, 35.78], [-11.43, 11.17, 35.81], [-0.18, 1.86, 34.64], [-2.41, 3.28, 56.29], [-1.04, 7.39, 55.18], [-2.69, 5.15, 55.12], [-4.6, 4.78, 54.01], [-2.41, 3.28, 51.38], [-1.04, 7.39, 50.27], [-2.69, 5.15, 50.21], [-4.6, 4.77, 49.1], [-2.41, 3.28, 46.61], [-1.04, 7.39, 45.5], [-2.69, 5.15, 45.44], [-4.6, 4.77, 44.33], [-2.41, 3.28, 41.84], [-1.04, 7.39, 40.73], [-2.69, 5.15, 40.67], [-4.6, 4.77, 39.56], [-2.4, 3.29, 36.93], [-1.08, 7.34, 35.88], [-2.73, 5.09, 35.72], [-4.64, 4.71, 34.64], [1.42, 4.03, 56.29], [-0.5, 3.66, 55.18], [1.15, 5.9, 55.12], [-0.77, 5.53, 54.01], [1.42, 4.03, 51.38], [-0.49, 3.65, 50.27], [1.15, 5.9, 50.21], [-0.77, 5.52, 49.1], [1.42, 4.03, 46.61], [-0.49, 3.65, 45.5], [1.15, 5.9, 45.44], [-0.77, 5.52, 44.33], [1.42, 4.03, 41.84], [-0.49, 3.65, 40.73], [1.15, 5.9, 40.67], [-0.77, 5.52, 39.56], [1.46, 4.09, 36.92], [-0.45, 3.74, 35.87], [-2.08, 1.49, 35.74], [-0.76, 5.54, 34.64], [-6.79, 6.27, 56.29], [-5.43, 10.38, 55.18], [-7.07, 8.14, 55.12], [-8.99, 7.77, 54.01], [-6.79, 6.27, 51.38], [-5.42, 10.38, 50.27], [-7.07, 8.14, 50.21], [-8.98, 7.76, 49.1], [-6.79, 6.27, 46.61], [-5.42, 10.38, 45.5], [-7.07, 8.14, 45.44], [-8.98, 7.76, 44.33], [-6.79, 6.27, 41.84], [-5.42, 10.38, 40.73], [-7.07, 8.14, 40.67], [-8.98, 7.76, 39.56], [-6.8, 6.27, 36.91], [-8.69, 5.93, 35.82], [-7.05, 8.17, 35.75], [-8.98, 7.77, 34.63], [-2.96, 7.02, 56.29], [-4.88, 6.65, 55.18], [-3.24, 8.89, 55.12], [-5.15, 8.51, 54.01], [-2.96, 7.02, 51.38], [-4.88, 6.64, 50.27], [-3.23, 8.88, 50.21], [-5.15, 8.51, 49.1], [-2.96, 7.02, 46.61], [-4.88, 6.64, 45.5], [-3.23, 8.88, 45.44], [-5.15, 8.51, 44.33], [-2.96, 7.02, 41.84], [-4.88, 6.64, 40.73], [-3.23, 8.88, 40.67], [-5.15, 8.51, 39.56], [-2.99, 6.96, 36.92], [-4.92, 6.59, 35.79], [-3.28, 8.84, 35.81], [-5.14, 8.5, 34.64], [-7.34, 10.01, 56.29], [-9.26, 9.64, 55.18], [-7.62, 11.88, 55.12], [-9.53, 11.5, 54.01], [-7.34, 10.01, 51.38], [-9.26, 9.63, 50.27], [-7.62, 11.87, 50.21], [-9.53, 11.5, 49.1], [-7.34, 10.01, 46.61], [-9.26, 9.63, 45.5], [-7.62, 11.87, 45.44], [-9.53, 11.5, 44.33], [-7.34, 10.01, 41.84], [-9.26, 9.63, 40.73], [-7.62, 11.87, 40.67], [-9.53, 11.5, 39.56], [-7.34, 10.01, 36.9], [-9.29, 9.6, 35.82], [-7.65, 11.84, 35.74], [-9.55, 11.51, 34.63]], "relaxed_positions_A": [[-8.23, 10.86, 7.71], [-9.87, 9.4, 7.71], [-8.23, 11.64, 9.8], [-9.87, 13.1, 9.8], [-9.86, 10.82, 13.02], [-8.22, 9.35, 13.02], [-9.86, 11.6, 15.13], [-11.5, 8.58, 15.13], [-8.22, 10.82, 18.35], [-9.86, 9.35, 18.35], [-8.22, 11.6, 20.46], [-9.86, 13.06, 20.46], [-9.86, 10.82, 23.68], [-8.22, 9.35, 23.68], [-9.86, 11.6, 25.79], [-11.5, 8.58, 25.79], [-8.21, 10.74, 29.01], [-9.84, 9.26, 29.01], [-8.2, 11.5, 31.13], [-9.85, 12.97, 31.16], [-4.94, 6.38, 7.71], [-6.58, 4.92, 7.71], [-4.94, 7.16, 9.8], [-6.58, 8.62, 9.8], [-6.57, 6.34, 13.02], [-4.93, 4.87, 13.02], [-6.57, 7.11, 15.13], [-4.93, 8.58, 15.13], [-4.93, 6.34, 18.35], [-6.57, 4.87, 18.35], [-4.93, 7.11, 20.46], [-6.57, 8.58, 20.46], [-6.57, 6.34, 23.68], [-4.93, 4.87, 23.68], [-6.57, 7.11, 25.79], [-4.93, 8.58, 25.79], [-4.91, 6.27, 29.04], [-6.55, 4.79, 29.03], [-4.92, 7.04, 31.16], [-6.57, 8.5, 31.14], [-8.23, 6.38, 7.71], [-6.58, 9.4, 7.71], [-8.23, 7.16, 9.8], [-9.87, 8.62, 9.8], [-6.57, 10.82, 13.02], [-4.93, 9.35, 13.02], [-9.86, 7.11, 15.13], [-8.22, 8.58, 15.13], [-8.22, 6.34, 18.35], [-6.57, 9.35, 18.35], [-8.22, 7.11, 20.46], [-9.86, 8.58, 20.46], [-6.57, 10.82, 23.68], [-4.93, 9.35, 23.68], [-9.86, 7.11, 25.79], [-8.22, 8.58, 25.79], [-8.21, 6.26, 29.01], [-6.56, 9.26, 29.02], [-8.21, 7.02, 31.12], [-9.86, 8.5, 31.13], [-1.65, 6.38, 7.71], [-3.3, 4.92, 7.71], [-1.65, 7.16, 9.8], [-3.3, 8.62, 9.8], [-3.29, 6.34, 13.02], [-1.64, 4.87, 13.02], [-3.29, 7.11, 15.13], [-4.93, 4.1, 15.13], [-1.64, 6.34, 18.35], [-3.29, 4.87, 18.35], [-1.64, 7.11, 20.46], [-3.29, 8.58, 20.46], [-3.29, 6.34, 23.68], [-1.64, 4.87, 23.68], [-3.29, 7.11, 25.79], [-4.93, 4.1, 25.79], [-1.62, 6.26, 29.03], [-3.27, 4.8, 29.04], [-1.63, 7.05, 31.15], [-3.27, 8.52, 31.15], [-11.51, 10.86, 7.71], [-0.01, 0.44, 7.71], [1.64, 2.67, 9.8], [-0.01, 4.14, 9.8], [0.0, 1.85, 13.02], [-11.5, 9.35, 13.02], [0.0, 2.63, 15.13], [1.64, 4.1, 15.13], [-11.5, 10.82, 18.35], [0.0, 0.39, 18.35], [1.64, 2.63, 20.46], [0.0, 4.1, 20.46], [0.0, 1.85, 23.68], [-11.5, 9.35, 23.68], [0.0, 2.63, 25.79], [1.64, 4.1, 25.79], [-11.5, 10.73, 29.03], [0.01, 0.29, 29.04], [1.66, 2.52, 31.15], [0.01, 3.99, 31.15], [-1.65, 1.89, 7.71], [-0.01, 4.92, 7.71], [-1.65, 2.67, 9.8], [-3.3, 4.14, 9.8], [0.0, 6.34, 13.02], [1.64, 4.87, 13.02], [-3.29, 2.63, 15.13], [-1.64, 4.1, 15.13], [-1.64, 1.85, 18.35], [0.0, 4.87, 18.35], [-1.64, 2.63, 20.46], [-3.29, 4.1, 20.46], [0.0, 6.34, 23.68], [1.64, 4.87, 23.68], [-3.29, 2.63, 25.79], [-1.64, 4.1, 25.79], [-1.63, 1.76, 29.03], [0.01, 4.78, 29.04], [-1.64, 2.53, 31.15], [-3.26, 4.02, 31.15], [-11.18, 9.28, 56.11], [-9.82, 13.39, 54.99], [-11.46, 11.14, 54.93], [-0.23, 1.8, 53.82], [-11.18, 9.27, 51.19], [-9.81, 13.38, 50.08], [-11.46, 11.14, 50.02], [-0.23, 1.8, 48.91], [-11.18, 9.27, 46.42], [-9.81, 13.38, 45.31], [-11.46, 11.14, 45.26], [-0.23, 1.8, 44.14], [-11.18, 9.27, 41.65], [-9.81, 13.38, 40.54], [-11.46, 11.14, 40.49], [-0.23, 1.8, 39.38], [-11.2, 9.26, 36.92], [-13.09, 8.9, 35.78], [-11.45, 11.14, 35.78], [-0.2, 1.82, 34.62], [-2.42, 3.3, 56.11], [-1.05, 7.41, 54.99], [-2.69, 5.17, 54.93], [-4.61, 4.79, 53.82], [-2.42, 3.29, 51.19], [-1.05, 7.4, 50.08], [-2.69, 5.16, 50.02], [-4.61, 4.79, 48.91], [-2.42, 3.29, 46.42], [-1.05, 7.4, 45.31], [-2.69, 5.16, 45.26], [-4.61, 4.79, 44.14], [-2.42, 3.29, 41.65], [-1.05, 7.4, 40.54], [-2.69, 5.16, 40.49], [-4.61, 4.79, 39.38], [-2.41, 3.3, 36.89], [-1.06, 7.37, 35.81], [-2.72, 5.13, 35.7], [-4.64, 4.76, 34.62], [1.42, 4.04, 56.11], [-0.5, 3.67, 54.99], [1.14, 5.91, 54.93], [-0.77, 5.54, 53.82], [1.42, 4.04, 51.19], [-0.5, 3.67, 50.08], [1.14, 5.91, 50.02], [-0.77, 5.54, 48.91], [1.42, 4.04, 46.42], [-0.5, 3.67, 45.31], [1.14, 5.91, 45.26], [-0.77, 5.54, 44.14], [1.42, 4.04, 41.65], [-0.5, 3.67, 40.54], [1.14, 5.91, 40.49], [-0.77, 5.54, 39.38], [1.42, 4.07, 36.9], [-0.47, 3.7, 35.8], [-2.12, 1.47, 35.71], [-0.77, 5.54, 34.6], [-6.8, 6.29, 56.11], [-5.43, 10.4, 54.99], [-7.08, 8.16, 54.93], [-8.99, 7.78, 53.82], [-6.8, 6.28, 51.19], [-5.43, 10.39, 50.08], [-7.07, 8.15, 50.02], [-8.99, 7.78, 48.91], [-6.8, 6.28, 46.42], [-5.43, 10.39, 45.31], [-7.07, 8.15, 45.26], [-8.99, 7.78, 44.14], [-6.8, 6.28, 41.65], [-5.43, 10.39, 40.54], [-7.07, 8.15, 40.49], [-8.99, 7.78, 39.38], [-6.79, 6.28, 36.92], [-8.7, 5.92, 35.83], [-7.06, 8.17, 35.75], [-8.99, 7.77, 34.66], [-2.97, 7.03, 56.11], [-4.89, 6.66, 54.99], [-3.24, 8.9, 54.93], [-5.16, 8.53, 53.82], [-2.96, 7.03, 51.19], [-4.88, 6.65, 50.08], [-3.24, 8.9, 50.02], [-5.16, 8.52, 48.91], [-2.96, 7.03, 46.42], [-4.88, 6.65, 45.31], [-3.24, 8.9, 45.26], [-5.16, 8.52, 44.14], [-2.96, 7.03, 41.65], [-4.88, 6.65, 40.54], [-3.24, 8.9, 40.49], [-5.16, 8.52, 39.38], [-2.97, 6.99, 36.9], [-4.9, 6.63, 35.79], [-3.26, 8.87, 35.78], [-5.16, 8.53, 34.64], [-7.35, 10.02, 56.11], [-9.27, 9.65, 54.99], [-7.63, 11.89, 54.93], [-9.54, 11.52, 53.82], [-7.35, 10.02, 51.19], [-9.27, 9.64, 50.08], [-7.62, 11.89, 50.02], [-9.54, 11.51, 48.91], [-7.35, 10.02, 46.42], [-9.27, 9.64, 45.31], [-7.62, 11.89, 45.26], [-9.54, 11.51, 44.14], [-7.35, 10.02, 41.65], [-9.27, 9.64, 40.54], [-7.62, 11.89, 40.49], [-9.54, 11.51, 39.38], [-7.35, 10.01, 36.92], [-9.28, 9.62, 35.83], [-7.64, 11.86, 35.74], [-9.55, 11.49, 34.64]], "largest_force_eV_per_A": 0.074}, "notes_on_the_results": {"warnings": ["r²SCAN all but closes P's gap, so its edges are less sure.", "r²SCAN all but closes SnO's gap, so its edges are less sure.", "In r²SCAN's narrower gaps the two crystals' bands overlap, so charge that passes between them may make the offsets too small."]}, "run_times": ["structure search with the learned potential PET-MAD and D3 (240 atoms): 725 s on 16 vCPUs (AMD EPYC).", "r²SCAN+rVV10 potentials and edges of a bulk crystal in our DFT code, 2 runs (4 atoms): 6 to 7 s each on 16 vCPUs (AMD EPYC, Intel Xeon).", "HSE06 band edges of a bulk crystal in our DFT code, 2 runs (4 atoms): 7 to 8 s each on 16 vCPUs (AMD EPYC).", "r²SCAN+rVV10 relaxation of a slab in our DFT code, 3 runs (120 to 240 atoms): 138 to 1,023 s each on 16 vCPUs (AMD EPYC, Intel Xeon).", "r²SCAN+rVV10 single point of a slab in our DFT code, 3 runs (120 to 240 atoms): 66 to 325 s each on 16 vCPUs (AMD EPYC)."]}